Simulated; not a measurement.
{"material": "Cmce BaSiN₂(010) on F-43m GaN(110)", "family": "junctions of semiconductors and insulators", "design": {"substrate": "GaN F-43m", "film": "BaSiN2", "fit": 1}, "method": "One abrupt interface between two stoichiometric slabs in vacuum, at 0 K, with the film strained to the substrate. Indices are on the axes of each space group's standard setting. Each crystal was relaxed beforehand in r²SCAN+rVV10 in VASP. The learned potential PET-MAD ranked its faces and endings, and with D3 chose the arrangement, and but for magnetic metals and some other magnets set the film's thinning and inner displacements and each slab's far face, which DFT holds as they are. r²SCAN+rVV10 in our DFT code (PAW, 480 eV, dipole correction) relaxed up to 6 Å on each side of the interface, and the same atoms of each slab alone, for up to three pairs of endings. The values are those of the pair with the highest work of separation less the cost of its two cuts, which is the potential's less what the bare slabs gain in DFT. Band edges are those of the unstrained bulk crystals in HSE06, plus any spin–orbit shift from r²SCAN in VASP, lined up by the atoms' potentials in each slab's middle, and followed to the interface along any field there.", "check_against_measurements": {"summary": "The valence offsets were compared with published measurements on 103 pairs, whatever face was measured, and the conduction offsets on 40, many of them derived from measured gaps. They were 0.91 and 0.93 eV off (root mean square). Half of the valence offsets were within 0.38 eV, but 19 missed by over 1 eV, and the worst by 3.9 eV. Sorted afterwards, those with a face that is said to be made neutral by a partly filled plane, or with a warning of a field, did no better than predicting no change, and those with a gap of over 6 eV were about 1.2 eV off. The work and the dipole are unchecked. About a fifth of the library was added after this comparison: most of its magnets, ordered alloys and semimetals, every crystal of over 24 atoms, and those with Pr, Nd or a noble gas.", "properties": {"valence offset": {"bar": "missed, with a mean error in a change of 0.92 eV, against a bar of 0.35 and 1.76 for predicting no change", "least_change_taken_as_resolved": "0.95 eV"}, "conduction offset": {"bar": "missed, with a mean error in a change of 0.70 eV, against a bar of 0.35 and 1.42 for predicting no change", "least_change_taken_as_resolved": "0.95 eV"}}}, "known_limit": "Our DFT code often warns that a k-mesh, which is shifted off Γ, lacks the crystal's symmetry. For 107 bulk crystals with that warning, the HSE06 gaps were within 0.1 eV of VASP's. Its effect on the slabs is untested.", "warnings": ["Nothing tests how far the two crystals would react in time, or whether this interface could be grown. Other faces, endings or oxygen contents can give very different values."], "caution": "Some of these results are doubtful; see the notes after them.", "substrate": {"formula": "GaN", "space_group": "F-43m", "lattice_lengths_A": [4.497, 4.497, 4.497], "face": "(110)", "cells_in_the_ending": 1, "outer_planes_before_relaxing": "GaN, GaN at 1.6 Å", "on_the_relaxed_bare_face": "each element's outermost atom lies at a depth of 0.0 Å for N and 0.2 Å for Ga", "hse06_gap_eV": 3.0, "r2scan_rvv10_gap_without_spin_orbit_coupling_eV": 2.14, "spin_orbit_coupling_included": true, "bare_ionisation_energy_eV": 6.66, "bare_electron_affinity_eV": 3.66}, "film": {"formula": "BaSiN2", "space_group": "Cmce", "lattice_lengths_A": [5.599, 11.371, 7.574], "face": "(010)", "cells_in_the_ending": 1, "outer_planes_before_relaxing": "Ba₂, N₄ at 0.7 Å, Si₂ at 1.3 Å, Si₂ at 2.4 Å", "on_the_relaxed_bare_face": "each element's outermost atom lies at a depth of 0.0 Å for Ba, 0.6 Å for N and 1.2 Å for Si", "note": "The lattice lengths are the unstrained crystal's, and the bare levels the strained film's.", "hse06_gap_eV": 4.14, "r2scan_rvv10_gap_without_spin_orbit_coupling_eV": 3.4, "spin_orbit_coupling_included": true, "bare_ionisation_energy_eV": 2.34, "bare_electron_affinity_eV": -1.8}, "fit": "1 cell of BaSiN₂(010) on 3 of GaN(110), with [100] along [1-1-2], in 42.9 Å² and 136 atoms; the film is strained by +2.8% and −1.7% in the plane and −0.7% along its normal", "values": {"valence_offset_eV": 0.02, "conduction_offset_eV": 1.16, "work_of_separation_J_per_m2": 1.05, "shortest_distance_across_A": 2.26, "interface_dipole_eV": -4.3, "alignment": "between types I and II, as the two valence edges are nearly level"}, "standard_errors": {}, "definitions": {"valence_offset_eV": "The film's valence edge less the substrate's.", "conduction_offset_eV": "The film's conduction edge less the substrate's.", "work_of_separation_J_per_m2": "The energy to part the interface into two relaxed slabs, with the film still strained.", "shortest_distance_across_A": "The shortest distance between an atom of the substrate and one of the film.", "interface_dipole_eV": "How far joining raises the film's levels against the substrate's, from where a common vacuum level puts them."}, "search": ["the learned potential PET-MAD, with D3's dispersion, relaxed 32 placings, and has a work of separation of 1.04 J/m² for this one", "GaN ends, before relaxing and in one cell of its face, in GaN, GaN at 1.6 Å", "BaSiN₂ ends, before relaxing and in one cell of its face, in Ba₂, N₄ at 0.7 Å, Si₂ at 1.3 Å, Si₂ at 2.4 Å"], "other_endings": [], "bonding": "shortest distance across 2.26 Å (N–Ga, the film's atom first); contacts within 1.17 times their covalent radii and 0.7 Å of both atoms' shortest: Ba–N 4.7 per nm² at 2.47–2.51 Å, Ba–Ga 2.3 per nm² at 3.14 Å", "structure": {"cell_A": [[3.18, 4.497, 0.0], [-6.359, 4.497, 0.0], [0.0, 0.0, 53.76]], "symbols": "Ga N Ga N Ga N Ga N Ga N Ga N Ga N Ga N Ga N Ga N Ga N Ga N Ga N Ga N Ga N Ga N Ga N Ga N Ga N Ga N Ga N Ga N Ga N Ga N Ga N Ga N Ga N Ga N Ga N Ga N Ga N Ga N Ga N Ga N Ga N Ga N Ba Ba N N N N Si Si Si Si N N N N Ba Ba Ba Ba N N N N Si Si Si Si N N N N Ba Ba Ba Ba N N N N Si Si Si Si N N N N Ba Ba Ba Ba N N N N Si Si Si Si N N N N Ba Ba", "substrate_atoms": 72, "positions_from_the_learned_potential_A": [[-1.59, 6.96, 7.25], [-3.18, 3.36, 7.02], [-3.18, 4.51, 8.58], [-1.59, 5.61, 8.62], [-1.59, 6.75, 10.23], [-3.18, 7.88, 10.21], [-3.18, 4.5, 11.8], [-1.59, 5.62, 11.8], [-1.59, 6.74, 13.39], [-3.18, 7.87, 13.39], [-0.0, 4.5, 14.98], [-1.59, 5.62, 14.98], [-1.59, 6.74, 16.57], [-3.18, 3.37, 16.57], [-3.18, 4.5, 18.16], [-1.59, 5.62, 18.16], [-1.59, 6.75, 19.75], [-3.18, 7.87, 19.75], [-3.18, 4.5, 21.36], [-1.59, 5.63, 21.34], [-1.59, 6.75, 22.97], [-3.16, 7.89, 22.96], [-3.16, 4.62, 24.51], [-1.58, 5.61, 24.47], [1.59, 2.47, 7.25], [-3.18, 7.86, 7.02], [0.0, 0.02, 8.58], [-4.77, 5.61, 8.62], [1.59, 2.26, 10.23], [0.0, 3.38, 10.21], [0.0, 0.0, 11.8], [-4.77, 5.62, 11.8], [1.59, 2.25, 13.39], [0.0, 3.37, 13.39], [-3.18, 4.5, 14.98], [-4.77, 5.62, 14.98], [1.59, 2.25, 16.57], [-3.18, 7.87, 16.57], [0.0, 0.0, 18.16], [-4.77, 5.62, 18.16], [1.59, 2.26, 19.72], [-0.01, 3.37, 19.74], [-6.35, 4.51, 21.33], [-4.76, 5.63, 21.28], [1.61, 2.29, 22.84], [-0.03, 3.31, 22.92], [0.06, 0.22, 24.44], [-4.73, 5.63, 24.31], [-1.59, 2.47, 7.25], [0.0, 3.36, 7.02], [0.0, 4.51, 8.58], [1.59, 5.61, 8.62], [-1.59, 2.26, 10.23], [-3.18, 3.38, 10.21], [-0.0, 4.5, 11.8], [-1.59, 1.12, 11.8], [-1.59, 2.25, 13.39], [-3.18, 3.37, 13.39], [3.18, 4.5, 14.98], [1.59, 5.62, 14.98], [-1.59, 2.25, 16.57], [-0.0, 3.37, 16.57], [-0.0, 4.5, 18.16], [-1.59, 1.12, 18.16], [-1.6, 2.25, 19.73], [-3.18, 3.38, 19.76], [-0.02, 4.49, 21.33], [1.58, 5.6, 21.29], [-1.63, 2.21, 22.88], [-3.17, 3.36, 22.99], [-0.1, 4.52, 24.43], [1.54, 5.47, 24.35], [-5.31, 4.25, 46.73], [-1.08, 4.64, 46.74], [-2.92, 2.57, 46.05], [-3.48, 6.33, 46.05], [1.57, 4.45, 45.92], [-0.02, 2.2, 45.93], [-1.55, 1.6, 45.46], [1.51, 2.8, 45.46], [-3.3, 2.84, 44.34], [-3.09, 6.06, 44.34], [-3.19, 4.45, 43.78], [-1.61, 6.7, 43.79], [-1.93, 1.87, 43.74], [-4.46, 7.03, 43.74], [-6.03, 4.76, 43.05], [-0.37, 4.13, 43.05], [-3.56, 6.38, 41.09], [-2.84, 2.52, 41.09], [-1.29, 4.79, 40.41], [-5.1, 4.11, 40.41], [-0.02, 2.2, 40.33], [1.57, 4.45, 40.33], [0.07, 3.82, 39.8], [-0.11, 0.58, 39.8], [-1.7, 5.08, 38.7], [-4.7, 3.82, 38.7], [-1.6, 6.7, 38.17], [-3.2, 4.45, 38.17], [-0.33, 4.11, 38.09], [-6.07, 4.78, 38.09], [-4.43, 7.01, 37.41], [-1.97, 1.88, 37.41], [-5.15, 4.13, 35.45], [-1.25, 4.77, 35.44], [-2.88, 2.54, 34.76], [-3.51, 6.35, 34.76], [1.57, 4.45, 34.69], [-0.02, 2.2, 34.69], [-1.52, 1.57, 34.15], [1.48, 2.83, 34.15], [-3.29, 2.83, 33.06], [-3.11, 6.07, 33.05], [-3.19, 4.45, 32.52], [-1.61, 6.7, 32.52], [-1.92, 1.86, 32.45], [-4.48, 7.03, 32.44], [-6.02, 4.76, 31.76], [-0.38, 4.13, 31.76], [-3.5, 6.39, 29.81], [-2.93, 2.48, 29.86], [-1.4, 4.6, 29.05], [-5.05, 4.24, 29.12], [0.02, 2.19, 29.0], [1.53, 4.49, 29.04], [0.05, 3.79, 28.49], [-0.12, 0.57, 28.51], [-1.73, 5.02, 27.34], [-4.72, 3.83, 27.41], [-1.68, 6.68, 27.3], [-3.24, 4.4, 26.69], [-0.33, 4.11, 26.75], [-6.1, 4.72, 26.8], [-4.39, 6.94, 26.4], [-2.1, 1.96, 26.56]], "relaxed_positions_A": [[-1.59, 6.96, 7.25], [-3.18, 3.36, 7.02], [-3.18, 4.51, 8.58], [-1.59, 5.61, 8.62], [-1.59, 6.75, 10.23], [-3.18, 7.88, 10.21], [-3.18, 4.5, 11.8], [-1.59, 5.62, 11.8], [-1.59, 6.74, 13.39], [-3.18, 7.87, 13.39], [0.0, 4.5, 14.98], [-1.59, 5.62, 14.98], [-1.59, 6.74, 16.57], [-3.18, 3.37, 16.57], [-3.18, 4.5, 18.16], [-1.59, 5.62, 18.16], [-1.59, 6.75, 19.75], [-3.18, 7.87, 19.75], [-3.17, 4.5, 21.37], [-1.59, 5.63, 21.34], [-1.58, 6.75, 22.97], [-3.16, 7.89, 22.97], [-3.16, 4.64, 24.53], [-1.58, 5.63, 24.49], [1.59, 2.47, 7.25], [-3.18, 7.86, 7.02], [0.0, 0.02, 8.58], [-4.77, 5.61, 8.62], [1.59, 2.26, 10.23], [0.0, 3.38, 10.21], [0.0, 0.0, 11.8], [-4.77, 5.62, 11.8], [1.59, 2.25, 13.39], [0.0, 3.37, 13.39], [-3.18, 4.5, 14.98], [-4.77, 5.62, 14.98], [1.59, 2.25, 16.57], [-3.18, 7.87, 16.57], [0.0, 0.0, 18.16], [-4.77, 5.62, 18.16], [1.59, 2.25, 19.73], [-0.0, 3.37, 19.75], [-6.35, 4.51, 21.33], [-4.76, 5.63, 21.29], [1.62, 2.29, 22.85], [-0.03, 3.32, 22.92], [0.06, 0.22, 24.43], [-4.73, 5.65, 24.35], [-1.59, 2.47, 7.25], [0.0, 3.36, 7.02], [0.0, 4.51, 8.58], [1.59, 5.61, 8.62], [-1.59, 2.26, 10.23], [-3.18, 3.38, 10.21], [0.0, 4.5, 11.8], [-1.59, 1.12, 11.8], [-1.59, 2.25, 13.39], [-3.18, 3.37, 13.39], [3.18, 4.5, 14.98], [1.59, 5.62, 14.98], [-1.59, 2.25, 16.57], [0.0, 3.37, 16.57], [0.0, 4.5, 18.16], [-1.59, 1.12, 18.16], [-1.6, 2.25, 19.74], [-3.18, 3.38, 19.76], [-0.02, 4.5, 21.33], [1.58, 5.61, 21.3], [-1.62, 2.22, 22.89], [-3.17, 3.37, 23.0], [-0.09, 4.55, 24.4], [1.55, 5.5, 24.38], [-5.3, 4.24, 46.8], [-1.08, 4.63, 46.81], [-2.91, 2.56, 46.12], [-3.47, 6.32, 46.12], [1.58, 4.44, 45.99], [-0.01, 2.19, 46.0], [-1.54, 1.59, 45.53], [1.52, 2.79, 45.53], [-3.3, 2.83, 44.41], [-3.09, 6.05, 44.41], [-3.19, 4.44, 43.85], [-1.6, 6.69, 43.86], [-1.93, 1.86, 43.81], [-4.46, 7.02, 43.81], [-6.03, 4.75, 43.12], [-0.36, 4.12, 43.12], [-3.55, 6.36, 41.16], [-2.84, 2.51, 41.16], [-1.29, 4.78, 40.48], [-5.09, 4.1, 40.48], [-0.01, 2.19, 40.4], [1.58, 4.44, 40.4], [0.08, 3.81, 39.87], [-0.11, 0.57, 39.87], [-1.69, 5.07, 38.77], [-4.69, 3.81, 38.77], [-1.6, 6.69, 38.24], [-3.19, 4.44, 38.24], [-0.33, 4.1, 38.17], [-6.06, 4.77, 38.16], [-4.43, 7.0, 37.48], [-1.96, 1.87, 37.48], [-5.14, 4.12, 35.52], [-1.25, 4.76, 35.52], [-2.88, 2.53, 34.83], [-3.5, 6.34, 34.83], [1.57, 4.44, 34.76], [-0.01, 2.19, 34.76], [-1.51, 1.56, 34.22], [1.48, 2.82, 34.22], [-3.28, 2.82, 33.13], [-3.1, 6.06, 33.12], [-3.19, 4.44, 32.59], [-1.6, 6.69, 32.6], [-1.92, 1.85, 32.52], [-4.47, 7.02, 32.52], [-6.02, 4.75, 31.83], [-0.37, 4.12, 31.83], [-3.52, 6.41, 29.87], [-2.92, 2.48, 29.91], [-1.39, 4.62, 29.15], [-5.05, 4.23, 29.2], [0.01, 2.19, 29.08], [1.53, 4.48, 29.12], [0.05, 3.8, 28.57], [-0.12, 0.57, 28.59], [-1.73, 5.02, 27.43], [-4.73, 3.83, 27.48], [-1.68, 6.68, 27.37], [-3.23, 4.4, 26.78], [-0.34, 4.1, 26.83], [-6.11, 4.72, 26.87], [-4.39, 6.95, 26.47], [-2.09, 1.95, 26.61]], "largest_force_eV_per_A": 0.031}, "notes_on_the_results": {"warnings": ["Alone, the slab of BaSiN₂ has states deep in its gap, as a face that isn't fully reconstructed does. Its bare levels, the dipole and the work may therefore be far from a real surface's, and so may the line-up where the crystals hardly bond."]}, "run_times": ["structure search with the learned potential PET-MAD and D3 (136 atoms): 485 s on 16 vCPUs (AMD EPYC).", "r²SCAN+rVV10 potentials and edges of a bulk crystal in our DFT code, 2 runs (2 to 16 atoms): 5 to 6 s each on 16 vCPUs (AMD EPYC).", "HSE06 band edges of a bulk crystal in our DFT code, 2 runs (2 to 16 atoms): 4 to 11 s each on 16 vCPUs (AMD EPYC, Intel Xeon).", "r²SCAN+rVV10 relaxation of a slab in our DFT code, 3 runs (64 to 136 atoms): 45 to 484 s each on 16 vCPUs (AMD EPYC).", "r²SCAN+rVV10 single point of a slab in our DFT code, 3 runs (64 to 136 atoms): 27 to 188 s each on 16 vCPUs (AMD EPYC, Intel Xeon)."]}